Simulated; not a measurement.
{"series": "Thermal ALD from Rh(acac)(cod) and O3", "what_changes": "the film or its face", "about": "These values are gathered from the members' own records, and the series may have further members that aren't given here. A pair of members is compared in the methods that have both. The methods disagree on it if two put it in opposite orders, each by more than any stated margin, and it's otherwise too close to tell if one is within that margin. Signs are counted likewise. A percentage is null where the mean size is within the margin. Agreement between methods doesn't show that they're right.", "quantities": [{"quantity": "the lowest temperature at which the film grows, limited or not, in K", "methods_and_checks": ["Our own mean-field simulations of thermal ALD on one face of the film, every 25 °C from 50 to 650 °C, with rate constants from plane-wave DFT: rev-vdW-DF2's structures and vibrations, and each functional's single points. Doses are 10 Pa of the precursor for 2 s and 100 Pa of each co-reactant for 10 s. optB88-vdW is close kin to rev-vdW-DF2, and RPBE has no dispersion, which can give a molecule a false barrier to landing. The model has only the film's own surface and buries free carbon only where a quantity says so, so it can miss the decomposition that ends a real window. It assumes that by-products never return, so that an uphill cycle can run, that a dose of Si or B limits itself, and that just one layer of a compound film can react in a cycle, and mixes freely. It also assumes that H and a co-reactant's own species don't crowd the precursor's, though in DFT's layers they do. Many windows rest on that, so a note gives rev-vdW-DF2's value with shared crowding where it differs. Each cycle has its own list of steps, whose choice can change a carbon-bearing precursor's growth hundreds of times, and decide whether there is any. A full layer can jam, since a step's products need their whole size in it, which can give a false lack of growth. Growth can be very sensitive to those sizes: making one residue 7% smaller cut one cycle's a hundredfold, and giving fragments that differ only in H their own sizes, in place of one, moved some onsets by over 200 K, in several functionals alike. Growth counts as the film's where it's near its composition, the precursor doesn't go on depositing with its residues, and no one foreign solid stays favoured, with over one atom a nm² of its foreign elements on the face, through all the doses (in unlimited growth, the precursor's) of the last cycle, or of most of the last ones where they swing. One usually is after some dose, so a real film may be impure. Growth doesn't count as self-limited where a longer dose of the precursor, or of a co-reactant with Al or Zn, was found to raise the deposit steeply, to several layers. All four functionals put every checked deposition from a halide, a carbonyl or RuO4 too far uphill, by about half of its enthalpy's mean size, so a lack of growth, or etching, may be false even where they agree. This model missed our pass mark against published processes (70% of each outcome right, and temperatures within 50 K, better than guessing their median and 75% in order). So did an earlier version, whose cases guided its changes. It ran at its own doses, on flat faces, and is fitted to no case, but wasn't built blind to any. Growth counted, self-limited or not, at any temperature that the paper tried, unless one foreign solid stayed favoured. The figures are rev-vdW-DF2's. Its new cases are too few for a pass. Of 6 processes that grew the metal, it grew it in 3, but all of those are just old cases with one more dose. In 6 that grew an oxide or a nitride, it grew no metal, but nothing else either. For 7 precursors, its temperatures of decomposition were a mean 219 K from the published ones (42% of the absolute temperature; +162 K with its sign), or 120 K (23%; +40 K) if their carbon can become graphite, against 85 K for guessing their median. Many of the published ones are only upper bounds, and one is disputed. On the old cases, which are no test of the changes, it grew the metal in 19 of the 24 that did (RPBE in 4, and rev-vdW-DF2 in 2 if every adsorbate crowds every other), and wrongly in 3 of the 11 that didn't. It was off by 78 K (16%; +58 K) in 18 lowest reported temperatures of growth, against 47 K for guessing, and by 267 K (50%; +255 K) in 8 of decomposition, or 126 K (24%; +37 K) with graphite, against 86 K. Temperatures outside 50 to 650 °C count as those ends, and without graphite 9 of the 15 precursors didn't decompose below 650 °C. Most of the processes that grew the metal burn the ligands of Ru, Rh or Ir, and none confirms the model's growth from a chloride, or of a silicide or an aluminide. The model also missed our pass mark on published processes for Co, Cu, Ni, Pt, W and four nitrides, with no silicide or aluminide among them. They were listed beforehand, but the model was then changed after runs on closely related cycles, and a few weren't calculated. In rev-vdW-DF2 it grew the metal in 13 of 15 that did (7 if every adsorbate crowds every other, and 4 in RPBE), though two of those were only a Cu precursor's own decomposition. The count stayed at 13 until more of nitrogen's steps were added, which made it 14, but that came after these results had been seen, so the gain is no test. It grew the metal in just 2 of 12 more that had been set aside as poorer tests. It grew a conducting nitride in 2 of 10 that did, and only from 450 °C. Of 28 that gave an oxide, another nitride or nothing, it wrongly grew the conductor in 11 (4 with that crowding), and nothing in 14. With O₂ or O₃ as the only co-reactant, all 12 processes of Co, Cu, Ni and W really gave oxides, but it gave the metal in 7. It was off by a mean 122 K (23% of the absolute temperature; +89 K with its sign) in 11 lowest reported temperatures of growth, most of all on the nitrides, against 79 K for guessing their median. In 11 temperatures of decomposition, many only bounds and none on Cu or Ni, it was off by 264 K (51%; +264 K), or 135 K (26%; +84 K) with graphite, against 66 K. Those figures count as 650 °C the 2 that didn't grow below that, and the 7 that didn't decompose (1 with graphite)."], "members": [{"member": "Rh(100)", "note": "None up to 923 K in RPBE. With shared crowding, 573 K. At 275 °C rev-vdW-DF2 favours solid C after Rh(acac)(cod), by 0.50 eV an atom; and RhO2 after O3, by 0.46 eV an atom. The model keeps such atoms on top, for another dose to remove, so a real film may be less pure, or that solid. The precursor's carbon has no sink in the model's main runs, so any that stays shuts the face, and limits the growth by assumption. A lack of deposition by the precursor alone, or a window's upper end, is therefore no sign that it's stable. In the other limit, if its carbon can also become graphite with no barrier, which may be too easy, the precursor alone first goes on depositing at 275 °C in rev-vdW-DF2. Only bare C atoms and chains become graphite, so any other fragments can jam the face, and delay that by over 100 K. RhO2 leaves as fast as its vapour pressure in the model allows at 350 to 450 °C in RPBE. That rate is an upper bound, and the pressure can be several powers of ten off, so any etching, onset or end of growth there is unsure. Up to 400 °C the film is etched as RhO2 in only some functionals (375 to 400 °C in RPBE), so that may be their error. At 375 °C that gas's vapour pressure is about 1e-17 Pa in rev-vdW-DF2, 1e-23 Pa in r²SCAN+rVV10, 1e-18 Pa in optB88-vdW and 1e-5 Pa in RPBE. Near or below the simulated amounts of O*, DFT's layers rebuild the face or react, so their saturation is unsure, and a real face may go on reacting.", "rev-vdW-DF2": 423.0, "r²SCAN+rVV10": 448.0, "optB88-vdW": 423.0}, {"member": "Rh(111)", "note": "None up to 923 K in RPBE. With shared crowding, 898 K. At 300 °C rev-vdW-DF2 favours solid C after Rh(acac)(cod), by 0.84 eV an atom; and RhO2 after O3, by 1.18 eV an atom. The model keeps such atoms on top, for another dose to remove, so a real film may be less pure, or that solid. Its outcome depends on steps whose tops weren't found. The precursor's carbon has no sink in the model's main runs, so any that stays shuts the face, and limits the growth by assumption. A lack of deposition by the precursor alone, or a window's upper end, is therefore no sign that it's stable. In the other limit, if its carbon can also become graphite with no barrier, which may be too easy, the precursor alone first goes on depositing at 375 °C in rev-vdW-DF2. Only bare C atoms and chains become graphite, so any other fragments can jam the face, and delay that by over 100 K. RhO2 leaves as fast as its vapour pressure in the model allows at 350 °C in RPBE. That rate is an upper bound, and the pressure can be several powers of ten off, so any etching, onset or end of growth there is unsure.", "rev-vdW-DF2": 448.0, "r²SCAN+rVV10": 473.0, "optB88-vdW": 498.0}, {"member": "Rh(211)", "note": "With shared crowding, 698 K. The cycles already deposit from 448 K in RPBE (solid RhO2), and only the favouring of that solid keeps this from counting. How much of it would form wasn't calculated. At 275 °C rev-vdW-DF2 favours solid C after Rh(acac)(cod), by 0.95 eV an atom; and RhO2 after O3, by 1.03 eV an atom. The model keeps such atoms on top, for another dose to remove, so a real film may be less pure, or that solid. In the model all sites are alike, and each fragment and top has the best place that was found, so on this face every site can act as the step's edge, and the terraces have no paths of their own. As the precursor lands, a ligand already lets go of much of its hold on the metal, so its binding includes that, and its first barriers aren't those of the whole molecule. Whether a search finds such a form is partly chance, and can make similar precursors' binding differ by over 2 eV. The precursor's carbon has no sink in the model's main runs, so any that stays shuts the face, and limits the growth by assumption. A lack of deposition by the precursor alone, or a window's upper end, is therefore no sign that it's stable. In the other limit, if its carbon can also become graphite with no barrier, which may be too easy, the precursor alone first goes on depositing at 275 °C in rev-vdW-DF2. Only bare C atoms and chains become graphite, so any other fragments can jam the face, and delay that by over 100 K. RhO2 leaves as fast as its vapour pressure in the model allows at 375 to 650 °C in RPBE. That rate is an upper bound, and the pressure can be several powers of ten off, so any etching, onset or end of growth there is unsure. At 175 °C in r²SCAN+rVV10 the cycles don't settle, but swing, and their mean is given. Such swings need the model's uniform layer, and may not be real. Up to 400 °C the film is etched as RhO2 in only some functionals (400 °C in RPBE), so that may be their error. At 400 °C that gas's vapour pressure is about 1e-16 Pa in rev-vdW-DF2, 1e-21 Pa in r²SCAN+rVV10, 1e-17 Pa in optB88-vdW and 1e-4 Pa in RPBE. In rev-vdW-DF2 at 50 to 225 and 325 to 650 °C the cycles leave over 1.5 units of adsorbed oxide on each nm². It's crowded by its footprint, a rough rule on which the growth can depend strongly. Near or below the simulated amounts of O*, DFT's layers rebuild the face or react, so their saturation is unsure, and a real face may go on reacting.", "rev-vdW-DF2": 423.0, "r²SCAN+rVV10": 448.0, "optB88-vdW": 423.0, "RPBE": 523.0}], "agreement": {"margin": 25.0, "all methods but RPBE": {"on_each_member's_sign": {"agree": 3, "disagree": 0}, "on_each_pair's_order": {"agree": 0, "disagree": 0, "too_close_to_tell": 3}}, "all methods": {"on_each_member's_sign": {"agree": 3, "disagree": 0}, "on_each_pair's_order": {"agree": 0, "disagree": 0, "too_close_to_tell": 3}}, "r²SCAN+rVV10 against rev-vdW-DF2": {"on_each_member's_sign": {"agree": 3, "disagree": 0}, "on_each_pair's_order": {"agree": 0, "disagree": 0, "too_close_to_tell": 3}, "mean_difference": 25.0, "mean_absolute_difference_as_percent_of_the_mean_size": 5.8, "mean_absolute_difference_in_changes_between_members_as_percent_of_their_mean_size": null}, "optB88-vdW against rev-vdW-DF2": {"on_each_member's_sign": {"agree": 3, "disagree": 0}, "on_each_pair's_order": {"agree": 0, "disagree": 0, "too_close_to_tell": 3}, "mean_difference": 16.7, "mean_absolute_difference_as_percent_of_the_mean_size": 3.9, "mean_absolute_difference_in_changes_between_members_as_percent_of_their_mean_size": null}}}, {"quantity": "the lowest temperature at which one dose of the precursor by itself leaves a C atom a nm² in broken ligands, in K", "methods_and_checks": ["Our own mean-field simulations of thermal ALD on one face of the film, every 25 °C from 50 to 650 °C, with rate constants from plane-wave DFT: rev-vdW-DF2's structures and vibrations, and each functional's single points. Doses are 10 Pa of the precursor for 2 s and 100 Pa of each co-reactant for 10 s. optB88-vdW is close kin to rev-vdW-DF2, and RPBE has no dispersion, which can give a molecule a false barrier to landing. The model has only the film's own surface and buries free carbon only where a quantity says so, so it can miss the decomposition that ends a real window. It assumes that by-products never return, so that an uphill cycle can run, that a dose of Si or B limits itself, and that just one layer of a compound film can react in a cycle, and mixes freely. It also assumes that H and a co-reactant's own species don't crowd the precursor's, though in DFT's layers they do. Many windows rest on that, so a note gives rev-vdW-DF2's value with shared crowding where it differs. Each cycle has its own list of steps, whose choice can change a carbon-bearing precursor's growth hundreds of times, and decide whether there is any. A full layer can jam, since a step's products need their whole size in it, which can give a false lack of growth. Growth can be very sensitive to those sizes: making one residue 7% smaller cut one cycle's a hundredfold, and giving fragments that differ only in H their own sizes, in place of one, moved some onsets by over 200 K, in several functionals alike. Growth counts as the film's where it's near its composition, the precursor doesn't go on depositing with its residues, and no one foreign solid stays favoured, with over one atom a nm² of its foreign elements on the face, through all the doses (in unlimited growth, the precursor's) of the last cycle, or of most of the last ones where they swing. One usually is after some dose, so a real film may be impure. Growth doesn't count as self-limited where a longer dose of the precursor, or of a co-reactant with Al or Zn, was found to raise the deposit steeply, to several layers. All four functionals put every checked deposition from a halide, a carbonyl or RuO4 too far uphill, by about half of its enthalpy's mean size, so a lack of growth, or etching, may be false even where they agree. This model missed our pass mark against published processes (70% of each outcome right, and temperatures within 50 K, better than guessing their median and 75% in order). So did an earlier version, whose cases guided its changes. It ran at its own doses, on flat faces, and is fitted to no case, but wasn't built blind to any. Growth counted, self-limited or not, at any temperature that the paper tried, unless one foreign solid stayed favoured. The figures are rev-vdW-DF2's. Its new cases are too few for a pass. Of 6 processes that grew the metal, it grew it in 3, but all of those are just old cases with one more dose. In 6 that grew an oxide or a nitride, it grew no metal, but nothing else either. For 7 precursors, its temperatures of decomposition were a mean 219 K from the published ones (42% of the absolute temperature; +162 K with its sign), or 120 K (23%; +40 K) if their carbon can become graphite, against 85 K for guessing their median. Many of the published ones are only upper bounds, and one is disputed. On the old cases, which are no test of the changes, it grew the metal in 19 of the 24 that did (RPBE in 4, and rev-vdW-DF2 in 2 if every adsorbate crowds every other), and wrongly in 3 of the 11 that didn't. It was off by 78 K (16%; +58 K) in 18 lowest reported temperatures of growth, against 47 K for guessing, and by 267 K (50%; +255 K) in 8 of decomposition, or 126 K (24%; +37 K) with graphite, against 86 K. Temperatures outside 50 to 650 °C count as those ends, and without graphite 9 of the 15 precursors didn't decompose below 650 °C. Most of the processes that grew the metal burn the ligands of Ru, Rh or Ir, and none confirms the model's growth from a chloride, or of a silicide or an aluminide. The model also missed our pass mark on published processes for Co, Cu, Ni, Pt, W and four nitrides, with no silicide or aluminide among them. They were listed beforehand, but the model was then changed after runs on closely related cycles, and a few weren't calculated. In rev-vdW-DF2 it grew the metal in 13 of 15 that did (7 if every adsorbate crowds every other, and 4 in RPBE), though two of those were only a Cu precursor's own decomposition. The count stayed at 13 until more of nitrogen's steps were added, which made it 14, but that came after these results had been seen, so the gain is no test. It grew the metal in just 2 of 12 more that had been set aside as poorer tests. It grew a conducting nitride in 2 of 10 that did, and only from 450 °C. Of 28 that gave an oxide, another nitride or nothing, it wrongly grew the conductor in 11 (4 with that crowding), and nothing in 14. With O₂ or O₃ as the only co-reactant, all 12 processes of Co, Cu, Ni and W really gave oxides, but it gave the metal in 7. It was off by a mean 122 K (23% of the absolute temperature; +89 K with its sign) in 11 lowest reported temperatures of growth, most of all on the nitrides, against 79 K for guessing their median. In 11 temperatures of decomposition, many only bounds and none on Cu or Ni, it was off by 264 K (51%; +264 K), or 135 K (26%; +84 K) with graphite, against 66 K. Those figures count as 650 °C the 2 that didn't grow below that, and the 7 that didn't decompose (1 with graphite)."], "members": [{"member": "Rh(100)", "note": "None up to 923 K in RPBE. Perhaps lower in rev-vdW-DF2, r²SCAN+rVV10 and optB88-vdW. The precursor's carbon has no sink in the model's main runs, so any that stays shuts the face, and limits the growth by assumption. A lack of deposition by the precursor alone, or a window's upper end, is therefore no sign that it's stable. In the other limit, if its carbon can also become graphite with no barrier, which may be too easy, the precursor alone first goes on depositing at 275 °C in rev-vdW-DF2. Only bare C atoms and chains become graphite, so any other fragments can jam the face, and delay that by over 100 K. Near or below the simulated amounts of O*, DFT's layers rebuild the face or react, so their saturation is unsure, and a real face may go on reacting.", "rev-vdW-DF2": 323.0, "r²SCAN+rVV10": 323.0, "optB88-vdW": 323.0}, {"member": "Rh(111)", "note": "None up to 923 K in RPBE. Perhaps lower in rev-vdW-DF2, r²SCAN+rVV10 and optB88-vdW. Its outcome depends on steps whose tops weren't found. The precursor's carbon has no sink in the model's main runs, so any that stays shuts the face, and limits the growth by assumption. A lack of deposition by the precursor alone, or a window's upper end, is therefore no sign that it's stable. In the other limit, if its carbon can also become graphite with no barrier, which may be too easy, the precursor alone first goes on depositing at 375 °C in rev-vdW-DF2. Only bare C atoms and chains become graphite, so any other fragments can jam the face, and delay that by over 100 K.", "rev-vdW-DF2": 323.0, "r²SCAN+rVV10": 323.0, "optB88-vdW": 323.0}, {"member": "Rh(211)", "note": "Perhaps lower in rev-vdW-DF2, r²SCAN+rVV10, optB88-vdW and RPBE. In the model all sites are alike, and each fragment and top has the best place that was found, so on this face every site can act as the step's edge, and the terraces have no paths of their own. As the precursor lands, a ligand already lets go of much of its hold on the metal, so its binding includes that, and its first barriers aren't those of the whole molecule. Whether a search finds such a form is partly chance, and can make similar precursors' binding differ by over 2 eV. The precursor's carbon has no sink in the model's main runs, so any that stays shuts the face, and limits the growth by assumption. A lack of deposition by the precursor alone, or a window's upper end, is therefore no sign that it's stable. In the other limit, if its carbon can also become graphite with no barrier, which may be too easy, the precursor alone first goes on depositing at 275 °C in rev-vdW-DF2. Only bare C atoms and chains become graphite, so any other fragments can jam the face, and delay that by over 100 K. Near or below the simulated amounts of O*, DFT's layers rebuild the face or react, so their saturation is unsure, and a real face may go on reacting.", "rev-vdW-DF2": 323.0, "r²SCAN+rVV10": 323.0, "optB88-vdW": 323.0, "RPBE": 323.0}], "agreement": {"margin": 25.0, "all methods but RPBE": {"on_each_member's_sign": {"agree": 3, "disagree": 0}, "on_each_pair's_order": {"agree": 0, "disagree": 0, "too_close_to_tell": 3}}, "all methods": {"on_each_member's_sign": {"agree": 3, "disagree": 0}, "on_each_pair's_order": {"agree": 0, "disagree": 0, "too_close_to_tell": 3}}, "r²SCAN+rVV10 against rev-vdW-DF2": {"on_each_member's_sign": {"agree": 3, "disagree": 0}, "on_each_pair's_order": {"agree": 0, "disagree": 0, "too_close_to_tell": 3}, "mean_difference": 0.0, "mean_absolute_difference_as_percent_of_the_mean_size": 0.0, "mean_absolute_difference_in_changes_between_members_as_percent_of_their_mean_size": null}, "optB88-vdW against rev-vdW-DF2": {"on_each_member's_sign": {"agree": 3, "disagree": 0}, "on_each_pair's_order": {"agree": 0, "disagree": 0, "too_close_to_tell": 3}, "mean_difference": 0.0, "mean_absolute_difference_as_percent_of_the_mean_size": 0.0, "mean_absolute_difference_in_changes_between_members_as_percent_of_their_mean_size": null}}}, {"quantity": "the lowest temperature at which the precursor by itself goes on depositing if its carbon can also become graphite with no barrier, in K", "methods_and_checks": ["Our own mean-field simulations of thermal ALD on one face of the film, every 25 °C from 50 to 650 °C, with rate constants from plane-wave DFT: rev-vdW-DF2's structures and vibrations, and each functional's single points. Doses are 10 Pa of the precursor for 2 s and 100 Pa of each co-reactant for 10 s. optB88-vdW is close kin to rev-vdW-DF2, and RPBE has no dispersion, which can give a molecule a false barrier to landing. The model has only the film's own surface and buries free carbon only where a quantity says so, so it can miss the decomposition that ends a real window. It assumes that by-products never return, so that an uphill cycle can run, that a dose of Si or B limits itself, and that just one layer of a compound film can react in a cycle, and mixes freely. It also assumes that H and a co-reactant's own species don't crowd the precursor's, though in DFT's layers they do. Many windows rest on that, so a note gives rev-vdW-DF2's value with shared crowding where it differs. Each cycle has its own list of steps, whose choice can change a carbon-bearing precursor's growth hundreds of times, and decide whether there is any. A full layer can jam, since a step's products need their whole size in it, which can give a false lack of growth. Growth can be very sensitive to those sizes: making one residue 7% smaller cut one cycle's a hundredfold, and giving fragments that differ only in H their own sizes, in place of one, moved some onsets by over 200 K, in several functionals alike. Growth counts as the film's where it's near its composition, the precursor doesn't go on depositing with its residues, and no one foreign solid stays favoured, with over one atom a nm² of its foreign elements on the face, through all the doses (in unlimited growth, the precursor's) of the last cycle, or of most of the last ones where they swing. One usually is after some dose, so a real film may be impure. Growth doesn't count as self-limited where a longer dose of the precursor, or of a co-reactant with Al or Zn, was found to raise the deposit steeply, to several layers. All four functionals put every checked deposition from a halide, a carbonyl or RuO4 too far uphill, by about half of its enthalpy's mean size, so a lack of growth, or etching, may be false even where they agree. This model missed our pass mark against published processes (70% of each outcome right, and temperatures within 50 K, better than guessing their median and 75% in order). So did an earlier version, whose cases guided its changes. It ran at its own doses, on flat faces, and is fitted to no case, but wasn't built blind to any. Growth counted, self-limited or not, at any temperature that the paper tried, unless one foreign solid stayed favoured. The figures are rev-vdW-DF2's. Its new cases are too few for a pass. Of 6 processes that grew the metal, it grew it in 3, but all of those are just old cases with one more dose. In 6 that grew an oxide or a nitride, it grew no metal, but nothing else either. For 7 precursors, its temperatures of decomposition were a mean 219 K from the published ones (42% of the absolute temperature; +162 K with its sign), or 120 K (23%; +40 K) if their carbon can become graphite, against 85 K for guessing their median. Many of the published ones are only upper bounds, and one is disputed. On the old cases, which are no test of the changes, it grew the metal in 19 of the 24 that did (RPBE in 4, and rev-vdW-DF2 in 2 if every adsorbate crowds every other), and wrongly in 3 of the 11 that didn't. It was off by 78 K (16%; +58 K) in 18 lowest reported temperatures of growth, against 47 K for guessing, and by 267 K (50%; +255 K) in 8 of decomposition, or 126 K (24%; +37 K) with graphite, against 86 K. Temperatures outside 50 to 650 °C count as those ends, and without graphite 9 of the 15 precursors didn't decompose below 650 °C. Most of the processes that grew the metal burn the ligands of Ru, Rh or Ir, and none confirms the model's growth from a chloride, or of a silicide or an aluminide. The model also missed our pass mark on published processes for Co, Cu, Ni, Pt, W and four nitrides, with no silicide or aluminide among them. They were listed beforehand, but the model was then changed after runs on closely related cycles, and a few weren't calculated. In rev-vdW-DF2 it grew the metal in 13 of 15 that did (7 if every adsorbate crowds every other, and 4 in RPBE), though two of those were only a Cu precursor's own decomposition. The count stayed at 13 until more of nitrogen's steps were added, which made it 14, but that came after these results had been seen, so the gain is no test. It grew the metal in just 2 of 12 more that had been set aside as poorer tests. It grew a conducting nitride in 2 of 10 that did, and only from 450 °C. Of 28 that gave an oxide, another nitride or nothing, it wrongly grew the conductor in 11 (4 with that crowding), and nothing in 14. With O₂ or O₃ as the only co-reactant, all 12 processes of Co, Cu, Ni and W really gave oxides, but it gave the metal in 7. It was off by a mean 122 K (23% of the absolute temperature; +89 K with its sign) in 11 lowest reported temperatures of growth, most of all on the nitrides, against 79 K for guessing their median. In 11 temperatures of decomposition, many only bounds and none on Cu or Ni, it was off by 264 K (51%; +264 K), or 135 K (26%; +84 K) with graphite, against 66 K. Those figures count as 650 °C the 2 that didn't grow below that, and the 7 that didn't decompose (1 with graphite)."], "members": [{"member": "Rh(100)", "note": "No temperature can be given in RPBE. The precursor's carbon has no sink in the model's main runs, so any that stays shuts the face, and limits the growth by assumption. A lack of deposition by the precursor alone, or a window's upper end, is therefore no sign that it's stable. In the other limit, if its carbon can also become graphite with no barrier, which may be too easy, the precursor alone first goes on depositing at 275 °C in rev-vdW-DF2. Only bare C atoms and chains become graphite, so any other fragments can jam the face, and delay that by over 100 K. Near or below the simulated amounts of O*, DFT's layers rebuild the face or react, so their saturation is unsure, and a real face may go on reacting.", "rev-vdW-DF2": 548.0, "r²SCAN+rVV10": 598.0, "optB88-vdW": 548.0}, {"member": "Rh(111)", "note": "No temperature can be given in RPBE. Its outcome depends on steps whose tops weren't found. The precursor's carbon has no sink in the model's main runs, so any that stays shuts the face, and limits the growth by assumption. A lack of deposition by the precursor alone, or a window's upper end, is therefore no sign that it's stable. In the other limit, if its carbon can also become graphite with no barrier, which may be too easy, the precursor alone first goes on depositing at 375 °C in rev-vdW-DF2. Only bare C atoms and chains become graphite, so any other fragments can jam the face, and delay that by over 100 K.", "rev-vdW-DF2": 648.0, "r²SCAN+rVV10": 673.0, "optB88-vdW": 723.0}, {"member": "Rh(211)", "note": "No temperature can be given in RPBE. In the model all sites are alike, and each fragment and top has the best place that was found, so on this face every site can act as the step's edge, and the terraces have no paths of their own. As the precursor lands, a ligand already lets go of much of its hold on the metal, so its binding includes that, and its first barriers aren't those of the whole molecule. Whether a search finds such a form is partly chance, and can make similar precursors' binding differ by over 2 eV. The precursor's carbon has no sink in the model's main runs, so any that stays shuts the face, and limits the growth by assumption. A lack of deposition by the precursor alone, or a window's upper end, is therefore no sign that it's stable. In the other limit, if its carbon can also become graphite with no barrier, which may be too easy, the precursor alone first goes on depositing at 275 °C in rev-vdW-DF2. Only bare C atoms and chains become graphite, so any other fragments can jam the face, and delay that by over 100 K. Near or below the simulated amounts of O*, DFT's layers rebuild the face or react, so their saturation is unsure, and a real face may go on reacting.", "rev-vdW-DF2": 548.0, "r²SCAN+rVV10": 623.0, "optB88-vdW": 523.0}], "agreement": {"margin": 25.0, "all methods": {"on_each_member's_sign": {"agree": 3, "disagree": 0}, "on_each_pair's_order": {"agree": 2, "disagree": 0, "too_close_to_tell": 1}}, "r²SCAN+rVV10 against rev-vdW-DF2": {"on_each_member's_sign": {"agree": 3, "disagree": 0}, "on_each_pair's_order": {"agree": 2, "disagree": 0, "too_close_to_tell": 1}, "mean_difference": 50.0, "mean_absolute_difference_as_percent_of_the_mean_size": 8.6, "mean_absolute_difference_in_changes_between_members_as_percent_of_their_mean_size": 50.0}, "optB88-vdW against rev-vdW-DF2": {"on_each_member's_sign": {"agree": 3, "disagree": 0}, "on_each_pair's_order": {"agree": 2, "disagree": 0, "too_close_to_tell": 1}, "mean_difference": 16.7, "mean_absolute_difference_as_percent_of_the_mean_size": 5.7, "mean_absolute_difference_in_changes_between_members_as_percent_of_their_mean_size": 100.0}}}, {"quantity": "the width of the film's window of self-limited growth up to 400 °C, in K (25 for each temperature in it)", "methods_and_checks": ["Our own mean-field simulations of thermal ALD on one face of the film, every 25 °C from 50 to 650 °C, with rate constants from plane-wave DFT: rev-vdW-DF2's structures and vibrations, and each functional's single points. Doses are 10 Pa of the precursor for 2 s and 100 Pa of each co-reactant for 10 s. optB88-vdW is close kin to rev-vdW-DF2, and RPBE has no dispersion, which can give a molecule a false barrier to landing. The model has only the film's own surface and buries free carbon only where a quantity says so, so it can miss the decomposition that ends a real window. It assumes that by-products never return, so that an uphill cycle can run, that a dose of Si or B limits itself, and that just one layer of a compound film can react in a cycle, and mixes freely. It also assumes that H and a co-reactant's own species don't crowd the precursor's, though in DFT's layers they do. Many windows rest on that, so a note gives rev-vdW-DF2's value with shared crowding where it differs. Each cycle has its own list of steps, whose choice can change a carbon-bearing precursor's growth hundreds of times, and decide whether there is any. A full layer can jam, since a step's products need their whole size in it, which can give a false lack of growth. Growth can be very sensitive to those sizes: making one residue 7% smaller cut one cycle's a hundredfold, and giving fragments that differ only in H their own sizes, in place of one, moved some onsets by over 200 K, in several functionals alike. Growth counts as the film's where it's near its composition, the precursor doesn't go on depositing with its residues, and no one foreign solid stays favoured, with over one atom a nm² of its foreign elements on the face, through all the doses (in unlimited growth, the precursor's) of the last cycle, or of most of the last ones where they swing. One usually is after some dose, so a real film may be impure. Growth doesn't count as self-limited where a longer dose of the precursor, or of a co-reactant with Al or Zn, was found to raise the deposit steeply, to several layers. All four functionals put every checked deposition from a halide, a carbonyl or RuO4 too far uphill, by about half of its enthalpy's mean size, so a lack of growth, or etching, may be false even where they agree. This model missed our pass mark against published processes (70% of each outcome right, and temperatures within 50 K, better than guessing their median and 75% in order). So did an earlier version, whose cases guided its changes. It ran at its own doses, on flat faces, and is fitted to no case, but wasn't built blind to any. Growth counted, self-limited or not, at any temperature that the paper tried, unless one foreign solid stayed favoured. The figures are rev-vdW-DF2's. Its new cases are too few for a pass. Of 6 processes that grew the metal, it grew it in 3, but all of those are just old cases with one more dose. In 6 that grew an oxide or a nitride, it grew no metal, but nothing else either. For 7 precursors, its temperatures of decomposition were a mean 219 K from the published ones (42% of the absolute temperature; +162 K with its sign), or 120 K (23%; +40 K) if their carbon can become graphite, against 85 K for guessing their median. Many of the published ones are only upper bounds, and one is disputed. On the old cases, which are no test of the changes, it grew the metal in 19 of the 24 that did (RPBE in 4, and rev-vdW-DF2 in 2 if every adsorbate crowds every other), and wrongly in 3 of the 11 that didn't. It was off by 78 K (16%; +58 K) in 18 lowest reported temperatures of growth, against 47 K for guessing, and by 267 K (50%; +255 K) in 8 of decomposition, or 126 K (24%; +37 K) with graphite, against 86 K. Temperatures outside 50 to 650 °C count as those ends, and without graphite 9 of the 15 precursors didn't decompose below 650 °C. Most of the processes that grew the metal burn the ligands of Ru, Rh or Ir, and none confirms the model's growth from a chloride, or of a silicide or an aluminide. The model also missed our pass mark on published processes for Co, Cu, Ni, Pt, W and four nitrides, with no silicide or aluminide among them. They were listed beforehand, but the model was then changed after runs on closely related cycles, and a few weren't calculated. In rev-vdW-DF2 it grew the metal in 13 of 15 that did (7 if every adsorbate crowds every other, and 4 in RPBE), though two of those were only a Cu precursor's own decomposition. The count stayed at 13 until more of nitrogen's steps were added, which made it 14, but that came after these results had been seen, so the gain is no test. It grew the metal in just 2 of 12 more that had been set aside as poorer tests. It grew a conducting nitride in 2 of 10 that did, and only from 450 °C. Of 28 that gave an oxide, another nitride or nothing, it wrongly grew the conductor in 11 (4 with that crowding), and nothing in 14. With O₂ or O₃ as the only co-reactant, all 12 processes of Co, Cu, Ni and W really gave oxides, but it gave the metal in 7. It was off by a mean 122 K (23% of the absolute temperature; +89 K with its sign) in 11 lowest reported temperatures of growth, most of all on the nitrides, against 79 K for guessing their median. In 11 temperatures of decomposition, many only bounds and none on Cu or Ni, it was off by 264 K (51%; +264 K), or 135 K (26%; +84 K) with graphite, against 66 K. Those figures count as 650 °C the 2 that didn't grow below that, and the 7 that didn't decompose (1 with graphite)."], "members": [{"member": "Rh(100)", "note": "With shared crowding, 100 K. The precursor's own deposition leaves 125 K of rev-vdW-DF2's window if its carbon can also become graphite with no barrier. At 275 °C rev-vdW-DF2 favours solid C after Rh(acac)(cod), by 0.50 eV an atom; and RhO2 after O3, by 0.46 eV an atom. The model keeps such atoms on top, for another dose to remove, so a real film may be less pure, or that solid. The precursor's carbon has no sink in the model's main runs, so any that stays shuts the face, and limits the growth by assumption. A lack of deposition by the precursor alone, or a window's upper end, is therefore no sign that it's stable. In the other limit, if its carbon can also become graphite with no barrier, which may be too easy, the precursor alone first goes on depositing at 275 °C in rev-vdW-DF2. Only bare C atoms and chains become graphite, so any other fragments can jam the face, and delay that by over 100 K. RhO2 leaves as fast as its vapour pressure in the model allows at 350 to 450 °C in RPBE. That rate is an upper bound, and the pressure can be several powers of ten off, so any etching, onset or end of growth there is unsure. Up to 400 °C the film is etched as RhO2 in only some functionals (375 to 400 °C in RPBE), so that may be their error. At 375 °C that gas's vapour pressure is about 1e-17 Pa in rev-vdW-DF2, 1e-23 Pa in r²SCAN+rVV10, 1e-18 Pa in optB88-vdW and 1e-5 Pa in RPBE. Near or below the simulated amounts of O*, DFT's layers rebuild the face or react, so their saturation is unsure, and a real face may go on reacting.", "rev-vdW-DF2": 275.0, "r²SCAN+rVV10": 250.0, "optB88-vdW": 275.0, "RPBE": 0.0}, {"member": "Rh(111)", "note": "With shared crowding, 0 K. The precursor's own deposition leaves 200 K of rev-vdW-DF2's window if its carbon can also become graphite with no barrier. At 300 °C rev-vdW-DF2 favours solid C after Rh(acac)(cod), by 0.84 eV an atom; and RhO2 after O3, by 1.18 eV an atom. The model keeps such atoms on top, for another dose to remove, so a real film may be less pure, or that solid. Its outcome depends on steps whose tops weren't found. The precursor's carbon has no sink in the model's main runs, so any that stays shuts the face, and limits the growth by assumption. A lack of deposition by the precursor alone, or a window's upper end, is therefore no sign that it's stable. In the other limit, if its carbon can also become graphite with no barrier, which may be too easy, the precursor alone first goes on depositing at 375 °C in rev-vdW-DF2. Only bare C atoms and chains become graphite, so any other fragments can jam the face, and delay that by over 100 K. RhO2 leaves as fast as its vapour pressure in the model allows at 350 °C in RPBE. That rate is an upper bound, and the pressure can be several powers of ten off, so any etching, onset or end of growth there is unsure.", "rev-vdW-DF2": 250.0, "r²SCAN+rVV10": 225.0, "optB88-vdW": 200.0, "RPBE": 0.0}, {"member": "Rh(211)", "note": "With shared crowding, 0 K. The precursor's own deposition leaves 125 K of rev-vdW-DF2's window if its carbon can also become graphite with no barrier. At 275 °C rev-vdW-DF2 favours solid C after Rh(acac)(cod), by 0.95 eV an atom; and RhO2 after O3, by 1.03 eV an atom. The model keeps such atoms on top, for another dose to remove, so a real film may be less pure, or that solid. In the model all sites are alike, and each fragment and top has the best place that was found, so on this face every site can act as the step's edge, and the terraces have no paths of their own. As the precursor lands, a ligand already lets go of much of its hold on the metal, so its binding includes that, and its first barriers aren't those of the whole molecule. Whether a search finds such a form is partly chance, and can make similar precursors' binding differ by over 2 eV. The precursor's carbon has no sink in the model's main runs, so any that stays shuts the face, and limits the growth by assumption. A lack of deposition by the precursor alone, or a window's upper end, is therefore no sign that it's stable. In the other limit, if its carbon can also become graphite with no barrier, which may be too easy, the precursor alone first goes on depositing at 275 °C in rev-vdW-DF2. Only bare C atoms and chains become graphite, so any other fragments can jam the face, and delay that by over 100 K. RhO2 leaves as fast as its vapour pressure in the model allows at 375 to 650 °C in RPBE. That rate is an upper bound, and the pressure can be several powers of ten off, so any etching, onset or end of growth there is unsure. At 175 °C in r²SCAN+rVV10 the cycles don't settle, but swing, and their mean is given. Such swings need the model's uniform layer, and may not be real. Up to 400 °C the film is etched as RhO2 in only some functionals (400 °C in RPBE), so that may be their error. At 400 °C that gas's vapour pressure is about 1e-16 Pa in rev-vdW-DF2, 1e-21 Pa in r²SCAN+rVV10, 1e-17 Pa in optB88-vdW and 1e-4 Pa in RPBE. In rev-vdW-DF2 at 50 to 225 and 325 to 650 °C the cycles leave over 1.5 units of adsorbed oxide on each nm². It's crowded by its footprint, a rough rule on which the growth can depend strongly. Near or below the simulated amounts of O*, DFT's layers rebuild the face or react, so their saturation is unsure, and a real face may go on reacting.", "rev-vdW-DF2": 275.0, "r²SCAN+rVV10": 250.0, "optB88-vdW": 275.0, "RPBE": 125.0}], "agreement": {"margin": 25.0, "all methods but RPBE": {"on_each_member's_sign": {"agree": 3, "disagree": 0}, "on_each_pair's_order": {"agree": 0, "disagree": 0, "too_close_to_tell": 3}}, "all methods": {"on_each_member's_sign": {"agree": 1, "disagree": 0, "too_close_to_tell": 2}, "on_each_pair's_order": {"agree": 0, "disagree": 0, "too_close_to_tell": 3}}, "r²SCAN+rVV10 against rev-vdW-DF2": {"on_each_member's_sign": {"agree": 3, "disagree": 0}, "on_each_pair's_order": {"agree": 0, "disagree": 0, "too_close_to_tell": 3}, "mean_difference": -25.0, "mean_absolute_difference_as_percent_of_the_mean_size": 9.4, "mean_absolute_difference_in_changes_between_members_as_percent_of_their_mean_size": null}, "optB88-vdW against rev-vdW-DF2": {"on_each_member's_sign": {"agree": 3, "disagree": 0}, "on_each_pair's_order": {"agree": 0, "disagree": 0, "too_close_to_tell": 3}, "mean_difference": -16.7, "mean_absolute_difference_as_percent_of_the_mean_size": 6.2, "mean_absolute_difference_in_changes_between_members_as_percent_of_their_mean_size": null}, "RPBE against rev-vdW-DF2": {"on_each_member's_sign": {"agree": 1, "disagree": 0, "too_close_to_tell": 2}, "on_each_pair's_order": {"agree": 0, "disagree": 0, "too_close_to_tell": 3}, "mean_difference": -225.0, "mean_absolute_difference_as_percent_of_the_mean_size": 84.4, "mean_absolute_difference_in_changes_between_members_as_percent_of_their_mean_size": null}}}]}